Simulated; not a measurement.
{"material": "CaSi2", "structure_type": "space group R-3m", "space_group": "R-3m (166)", "method": "Plane-wave PAW DFT, on a perfect, fully ordered crystal. r²SCAN, PBEsol and RPBE each relaxed it at 0 K within its space group, and searched its primitive cell for a lower electronic or magnetic state. Each keeps its own lattice. The main method is r²SCAN, whose lattice and moments any further method takes, with no such search. Spin–orbit coupling is left out unless it's named. The values are thermal means at 295 K over the interpolated bands' Fermi surface, of both spins. ρλ is the resistivity times the mean free path if every state has the same path, and at equal specularity and reflection a lower one usually means that walls and grain boundaries cost less. Its mean is that of the mean conductivity. The ballistic conductance is per area of the named plane. Sheets are counted in the double-zone scheme where the space group sticks bands together. These values have no lab check of their own.", "conventional_cell_by_method": {"r²SCAN": {"a_A": 3.8689, "c_A": 30.3223}, "PBEsol": {"a_A": 3.852, "c_A": 29.7763}, "RPBE": {"a_A": 3.9052, "c_A": 30.7947}}, "primitive_cell_in_r²SCAN": {"vectors_A": [[1.9345, 1.1169, 10.1074], [-1.9345, 1.1169, 10.1074], [0.0, -2.2337, 10.1074]], "fractional_sites": [["Ca", 0.9199, 0.9199, 0.9199], ["Ca", 0.0801, 0.0801, 0.0801], ["Si", 0.6533, 0.6533, 0.6533], ["Si", 0.3467, 0.3467, 0.3467], ["Si", 0.1824, 0.1824, 0.1824], ["Si", 0.8176, 0.8176, 0.8176]]}, "by_method": {"r²SCAN": {"rho_lambda_1e-16_ohm_m2": {"along a": 37.6, "along c": 77.9, "mean": 45.5}, "ballistic_conductance_1e15_S_m2": {"(0001)": 0.1, "(10-10)": 0.18, "(11-20)": 0.179, "(10-11)": 0.181, "mean over all planes": 0.165}, "area_of_both_spins_per_A2": 6.72, "mean_speed_1e5_m_s": 6.51, "states_per_eV_and_atom": 0.149}, "PBEsol": {"rho_lambda_1e-16_ohm_m2": {"along a": 30.2, "along c": 63.8, "mean": 36.6}, "ballistic_conductance_1e15_S_m2": {"(0001)": 0.122, "(10-10)": 0.223, "(11-20)": 0.223, "(10-11)": 0.225, "mean over all planes": 0.205}, "area_of_both_spins_per_A2": 8.34, "mean_speed_1e5_m_s": 6.63, "states_per_eV_and_atom": 0.174}, "RPBE": {"rho_lambda_1e-16_ohm_m2": {"along a": 37.9, "along c": 75.2, "mean": 45.4}, "ballistic_conductance_1e15_S_m2": {"(0001)": 0.102, "(10-10)": 0.179, "(11-20)": 0.178, "(10-11)": 0.18, "mean over all planes": 0.165}, "area_of_both_spins_per_A2": 6.73, "mean_speed_1e5_m_s": 6.22, "states_per_eV_and_atom": 0.162}, "r²SCAN with spin–orbit coupling": {"rho_lambda_1e-16_ohm_m2": {"along a": 37.6, "along c": 78.0, "mean": 45.5}, "ballistic_conductance_1e15_S_m2": {"(0001)": 0.1, "(10-10)": 0.18, "(11-20)": 0.179, "(10-11)": 0.181, "mean over all planes": 0.165}, "area_of_both_spins_per_A2": 6.73, "mean_speed_1e5_m_s": 6.51, "states_per_eV_and_atom": 0.149}, "LAK": {"rho_lambda_1e-16_ohm_m2": {"along a": 43.2, "along c": 89.9, "mean": 52.2}, "ballistic_conductance_1e15_S_m2": {"(0001)": 0.0888, "(10-10)": 0.157, "(11-20)": 0.157, "(10-11)": 0.158, "mean over all planes": 0.144}, "area_of_both_spins_per_A2": 5.86, "mean_speed_1e5_m_s": 6.2, "states_per_eV_and_atom": 0.139}, "TASK": {"rho_lambda_1e-16_ohm_m2": {"along a": 42.3, "along c": 95.0, "mean": 51.9}, "ballistic_conductance_1e15_S_m2": {"(0001)": 0.0846, "(10-10)": 0.16, "(11-20)": 0.159, "(10-11)": 0.161, "mean over all planes": 0.144}, "area_of_both_spins_per_A2": 5.89, "mean_speed_1e5_m_s": 6.62, "states_per_eV_and_atom": 0.129}, "HSE06": {"rho_lambda_1e-16_ohm_m2": {"along a": 41.0, "along c": 82.5, "mean": 49.3}, "ballistic_conductance_1e15_S_m2": {"(0001)": 0.094, "(10-10)": 0.166, "(11-20)": 0.165, "(10-11)": 0.167, "mean over all planes": 0.152}, "area_of_both_spins_per_A2": 6.21, "mean_speed_1e5_m_s": 7.04, "states_per_eV_and_atom": 0.129}}, "mean_rho_lambda": {"range_across_methods_as_percent_of_their_mean": 33.0, "over_copper's_in_the_same_functional": {"r²SCAN": 6.92, "PBEsol": 5.62, "RPBE": 6.56, "r²SCAN with spin–orbit coupling": 6.9, "LAK": 7.92, "TASK": 7.9, "HSE06": 7.48}}, "sheets_in_r²SCAN_at_0_K_with_at_least_1_percent_of_the_area": [{"copies": 1, "form": "closed, around holes", "percent_of_the_area": 39.0, "mean_speed_1e5_m_s": 7.24}, {"copies": 3, "form": "open", "percent_of_the_area": 61.0, "mean_speed_1e5_m_s": 6.01}], "percent_of_the_projected_states_within_0.1_eV_of_the_Fermi_level_in_r²SCAN": {"Ca s": 4, "Ca p": 1, "Ca d": 28, "Si s": 13, "Si p": 45, "Si d": 8}, "run_times": ["r²SCAN relaxation of the crystal, with a search for lower electronic states, in the DFT code (6 atoms): 158 s on 16 vCPUs (AMD EPYC).", "PBEsol relaxation of the crystal, with a search for lower electronic states, in the DFT code (6 atoms): 85 s on 32 vCPUs (AMD EPYC).", "RPBE relaxation of the crystal, with a search for lower electronic states, in the DFT code (6 atoms): 105 s on 32 vCPUs (AMD EPYC).", "r²SCAN Fermi surface, in the DFT code (6 atoms): 21 s on 16 vCPUs (AMD EPYC).", "PBEsol Fermi surface, in the DFT code (6 atoms): 25 s on 16 vCPUs (AMD EPYC).", "RPBE Fermi surface, in the DFT code (6 atoms): 21 s on 16 vCPUs (AMD EPYC).", "r²SCAN with spin–orbit coupling Fermi surface, in the DFT code (6 atoms): 67 s on 16 vCPUs (AMD EPYC).", "LAK Fermi surface, in the DFT code (6 atoms): 24 s on 16 vCPUs (AMD EPYC).", "TASK Fermi surface, in the DFT code (6 atoms): 22 s on 16 vCPUs (AMD EPYC).", "HSE06 Fermi surface, in the DFT code (6 atoms): 60 s on 16 vCPUs (AMD EPYC)."]}